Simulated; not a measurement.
{"subject": "Diffusion of Mg along the Σ9 (221)[1-10] symmetric tilt boundary of Cu (fcc)", "series": ["Solutes and the host's own atoms diffusing along the Σ9 (221)[1-10] symmetric tilt boundary of Cu (fcc), in which the moving element changes", "Diffusion of Mg along grain boundaries of Cu (fcc), in which the boundary changes", "Diffusion of Mg along the Σ9 (221)[1-10] symmetric tilt boundary of metals, in which the host changes"], "method": "Plane-wave PAW r²SCAN, at a cutoff of 450 eV, with no spin–orbit coupling, zero-point energy, tunnelling or entropy. The periodic cell has 160 sites and one defect, 9.1 Å from its images. Its size is fixed, as are the atoms at its second boundary, 12.2 Å away. The perfect crystal's cell has 108 sites, and meshes that are about as dense. A learned potential proposed the defect's forms and the hops between them, some of several atoms at once, within about 4.5 Å of the boundary. An optimiser of ours then relaxed on r²SCAN's forces the forms that might be lowest, and the forms and saddles of the lowest routes, aiming at 0.03 eV/Å, on 5 k-points and with a Gaussian smearing of 0.25 eV. Those runs had no spin. It passed by those of the host's hops that the potential, corrected by the case's DFT results, put about 0.3 eV or more under their route's top. Hops in which atoms pass from site to site in a ring round the cell were left out. Each relaxed hop was traced from end to end, in steps that move no atom by more than about 1 Å, so a short one may have no points but its ends and its top. No frequencies were calculated. Each energy is a single point on 31 k-points, with a search for lower electronic states, extrapolated from a smearing of 0.15 eV. There the program solves a few k-points and interpolates to the rest, and the search's trials take a coarser mesh. The other methods are such single points on r²SCAN's deciding structures, on 31 k-points, scaled to their own volume of Cu: PBEsol (360 eV, lengths × 0.9964) and RPBE (360 eV, lengths × 1.0269). Lengths, charges and moments are r²SCAN's. A route is a chain of hops that carries Mg on without end, at least partly along the named direction, and its migration barrier is its highest point over that defect's lowest form. A guest and its vacancy or extra atom travel together, within about half the cell's width, so routes on which they part are left out. Each activation energy counts from the lowest state in its own cell, so where the boundary binds the mover it can have a higher one than the crystal and still carry more. An activation energy adds the cost of forming that defect from the lowest state of Mg in the same cell, with the host's atoms taken from or given to the perfect crystal.", "known_errors": "In random cases without a gap, a second search, twice as hard and on another potential, changed the easiest direction's value by 0.03 eV on average (2% of the mean value), and by over 0.1 eV in 4 of 32, and the other direction's by 0.02 eV on average (1% of the mean value), and by over 0.1 eV in 3 of 32. In tests, mostly of metals' grain boundaries, a new search in a cell of about twice the area changed the easiest direction's value by 0.15 eV on average (8% of the mean value), and by over 0.1 eV in 7 of 12, and the other direction's by 0.13 eV on average (6% of the mean value), and by over 0.1 eV in 3 of 11. One ordered boundary or interface at 0 K isn't a real one, which is more disordered and has many routes.", "lab_check": "This sort missed its lab check, of activation energies in metals. Differences between guests in one metal were off by 0.41 eV, or 148% of their measured size. Differences between metals' self-diffusion were off by 0.50 eV, or 54% of their measured size. Most guests' measurements are of the triple product, which includes segregation, and were compared with the route's top over the guest in the perfect crystal. The median of three of our higher-energy boundaries stood for a polycrystal. Each was taken in its easiest direction, though a real polycrystal needs the harder ones too.", "clean_boundary": {"method": "r²SCAN", "crystal": "fcc", "sigma": 9, "disorientation_deg": 38.94, "energy_J_m2": 0.876, "excess_volume_A": 0.25, "work_of_separation_J_m2": 2.66, "roomiest_hole_radius_A": 1.96, "roomiest_hole_radius_in_the_bulk_A": 1.79, "repeat_in_coincidence_cells": 1, "found_by": "A search of 1,177 trials on interatomic potentials, ranked by the learned PET-MAD, varied the grains' slide, the boundary's number of atoms and its repeat, at the crystal's composition. r²SCAN relaxed the lowest candidates, and this is the lowest of those that ended soundly, or the simplest that ties with it."}, "doubts": ["Some of these results are doubtful; see the notes after them."], "in_the_perfect_crystal": [{"defect": "Mg on a site", "searched": {"PET-MAD": {"starts": 5, "forms": 1}, "r²SCAN": {"forms": 1}}, "forms": [{"form": "A", "Mg": {"neighbours_A": {"Cu": [2.58, 2.58, 2.58, 2.58, 2.58, 2.58, 2.58, 2.58, 2.58, 2.58, 2.58, 2.58]}, "next_atom_beyond_those_A": 3.57, "Voronoi_volume_A3": 12.2, "from_the_nearest_Cu_site_A": 0.0, "Bader_charge_e": 1.59}, "over_the_lowest_form_eV": {"r²SCAN": 0.0}}], "lowest_form_over_the_lowest_state_of_Mg_here_eV": {"r²SCAN": 0.0, "PBEsol": 0.0, "RPBE": 0.0}}, {"defect": "Mg in place of Cu, with one Cu vacancy", "searched": {"PET-MAD": {"starts": 20, "forms": 6, "paths": 9}, "r²SCAN": {"forms": 2, "paths": 2, "further_tops_looked_at": 1}}, "forms": [{"form": "A", "Mg": {"neighbours_A": {"Cu": [2.53, 2.53, 2.53, 2.53, 2.57, 2.57, 2.66, 2.66, 2.66, 2.66, 2.74]}, "next_atom_beyond_those_A": 3.36, "Voronoi_volume_A3": 13.7, "from_the_nearest_Cu_site_A": 0.22, "Bader_charge_e": 1.58}, "emptiest_Cu_site_before_it_was_emptied": {"neighbours_A": {"Cu": [2.53, 2.53, 2.53, 2.53, 2.53, 2.53, 2.53, 2.53, 2.53, 2.53, 2.53, 2.53]}, "next_atom_beyond_those_A": 3.58, "Voronoi_volume_A3": 11.4}, "nearest_atom_to_that_site_now_A": 2.31, "Mg_to_that_A": 2.31, "over_the_lowest_form_eV": {"r²SCAN": 0.0}}, {"form": "B", "Mg": {"neighbours_A": {"Cu": [2.57, 2.58, 2.58, 2.58, 2.58, 2.58, 2.58, 2.59, 2.59, 2.59, 2.59, 2.59]}, "next_atom_beyond_those_A": 3.55, "Voronoi_volume_A3": 12.2, "from_the_nearest_Cu_site_A": 0.02, "Bader_charge_e": 1.59}, "emptiest_Cu_site_before_it_was_emptied": {"neighbours_A": {"Cu": [2.53, 2.53, 2.53, 2.53, 2.53, 2.53, 2.53, 2.53, 2.53, 2.53, 2.53, 2.53]}, "next_atom_beyond_those_A": 3.58, "Voronoi_volume_A3": 11.4}, "nearest_atom_to_that_site_now_A": 2.46, "Mg_to_that_A": 4.36, "over_the_lowest_form_eV": {"r²SCAN": 0.14}}], "lowest_form_over_the_lowest_state_of_Mg_here_eV": {"r²SCAN": 1.02, "PBEsol": 1.09, "RPBE": 0.89}, "main_hops": [{"hop": 1, "between_forms": ["A", "A"], "atoms_that_move_A": [["Mg", 2.08]], "Mg_at_the_top": {"neighbours_A": {"Cu": [2.42, 2.42, 2.42, 2.42, 2.77, 2.77, 2.77, 2.77]}, "next_atom_beyond_those_A": 3.29, "Voronoi_volume_A3": 15.1, "Bader_charge_e": 1.58}, "top_over_its_two_ends_eV": {"r²SCAN": [0.35, 0.35]}, "top_over_the_lowest_form_eV": {"r²SCAN": 0.35}}, {"hop": 2, "between_forms": ["A", "B"], "atoms_that_move_A": [["Cu", 2.44]], "Cu_at_the_top": {"neighbours_A": {"Cu": [2.33, 2.34, 2.34, 2.34]}, "next_atom_beyond_those_A": 2.7, "Voronoi_volume_A3": 14.4, "Bader_charge_e": 0.04}, "top_over_its_two_ends_eV": {"r²SCAN": [0.77, 0.63]}, "top_over_the_lowest_form_eV": {"r²SCAN": 0.77}}], "lowest_route_in_any_direction": {"hops_in_a_repeat": 7, "repeat_A": 2.53, "highest_hop": 2, "migration_barrier_eV": {"r²SCAN": 0.77, "PBEsol": 0.79, "RPBE": 0.66}}}, {"defect": "Mg as an interstitial, or on a site beside an interstitial Cu atom", "not_calculated": "The learned potential put this defect's forms, and any routes that it found, over 1 eV above another's."}], "at_the_boundary": [{"defect": "Mg on a site", "searched": {"PET-MAD": {"starts": 23, "forms": 7}, "r²SCAN": {"forms": 2}}, "forms": [{"form": "A", "Mg": {"height_A": 0.69, "neighbours_A": {"Cu": [2.41, 2.53, 2.53, 2.62, 2.62, 2.71, 2.71, 2.76, 2.77, 2.78, 2.83]}, "next_atom_beyond_those_A": 3.17, "Voronoi_volume_A3": 13.8, "from_the_nearest_Cu_site_A": 0.36, "Bader_charge_e": 1.59}, "over_the_lowest_form_eV": {"r²SCAN": 0.0}}], "lowest_form_over_the_lowest_state_of_Mg_here_eV": {"r²SCAN": 0.0, "PBEsol": 0.0, "RPBE": 0.0}}, {"defect": "Mg in place of Cu, with one Cu vacancy", "searched": {"PET-MAD": {"starts": 178, "forms": 137, "paths": 133}, "r²SCAN": {"forms": 9, "paths": 10, "further_tops_looked_at": 11}}, "forms": [{"form": "A", "Mg": {"height_A": 0.16, "neighbours_A": {"Cu": [2.63, 2.63, 2.71, 2.71, 2.75, 2.75, 2.75, 2.75, 2.79, 2.89, 2.89, 3.15]}, "next_atom_beyond_those_A": 3.36, "Voronoi_volume_A3": 15.7, "from_the_nearest_Cu_site_A": 1.0, "Bader_charge_e": 1.59}, "emptiest_Cu_site_before_it_was_emptied": {"height_A": 0.54, "neighbours_A": {"Cu": [2.36, 2.45, 2.46, 2.46, 2.47, 2.47, 2.49, 2.49, 2.53, 2.53]}, "next_atom_beyond_those_A": 3.46, "Voronoi_volume_A3": 11.7}, "nearest_atom_to_that_site_now_A": 1.47, "Mg_to_that_A": 1.47, "over_the_lowest_form_eV": {"r²SCAN": 0.0}}, {"form": "B", "Mg": {"height_A": 0.58, "neighbours_A": {"Cu": [2.52, 2.52, 2.52, 2.63, 2.63, 2.8, 2.84, 2.84, 2.97, 3.02, 3.11, 3.15]}, "next_atom_beyond_those_A": 3.16, "Voronoi_volume_A3": 15.1, "from_the_nearest_Cu_site_A": 0.66, "Bader_charge_e": 1.59}, "emptiest_Cu_site_before_it_was_emptied": {"height_A": 0.54, "neighbours_A": {"Cu": [2.36, 2.45, 2.46, 2.46, 2.47, 2.47, 2.49, 2.49, 2.53, 2.53]}, "next_atom_beyond_those_A": 3.46, "Voronoi_volume_A3": 11.7}, "nearest_atom_to_that_site_now_A": 1.55, "Mg_to_that_A": 1.96, "host_atoms_well_off_their_sites": 1, "over_the_lowest_form_eV": {"r²SCAN": 0.35}}, {"form": "C", "Mg": {"height_A": 0.76, "neighbours_A": {"Cu": [2.41, 2.48, 2.59, 2.65, 2.65, 2.77, 2.87, 2.87, 2.89, 2.92, 2.93, 3.09]}, "next_atom_beyond_those_A": 3.41, "Voronoi_volume_A3": 15.4, "from_the_nearest_Cu_site_A": 0.49, "Bader_charge_e": 1.58}, "emptiest_Cu_site_before_it_was_emptied": {"height_A": 1.05, "neighbours_A": {"Cu": [2.36, 2.46, 2.46, 2.5, 2.53, 2.53, 2.53, 2.53, 2.56, 2.56]}, "next_atom_beyond_those_A": 3.07, "Voronoi_volume_A3": 12.4}, "nearest_atom_to_that_site_now_A": 2.16, "Mg_to_that_A": 2.16, "over_the_lowest_form_eV": {"r²SCAN": 0.56}}, {"form": "D", "Mg": {"height_A": 0.72, "neighbours_A": {"Cu": [2.4, 2.52, 2.52, 2.71, 2.71, 2.73, 2.73, 2.73, 2.73, 2.81, 2.82]}, "next_atom_beyond_those_A": 3.18, "Voronoi_volume_A3": 14.1, "from_the_nearest_Cu_site_A": 0.33, "Bader_charge_e": 1.59}, "emptiest_Cu_site_before_it_was_emptied": {"height_A": 1.05, "neighbours_A": {"Cu": [2.36, 2.46, 2.46, 2.5, 2.53, 2.53, 2.53, 2.53, 2.56, 2.56]}, "next_atom_beyond_those_A": 3.07, "Voronoi_volume_A3": 12.4}, "nearest_atom_to_that_site_now_A": 1.96, "Mg_to_that_A": 5.05, "over_the_lowest_form_eV": {"r²SCAN": 0.67}}, {"form": "E", "Mg": {"height_A": 0.48, "neighbours_A": {"Cu": [2.49, 2.51, 2.53, 2.53, 2.55, 2.57, 2.57, 2.6, 2.61, 2.62]}, "next_atom_beyond_those_A": 3.36, "Voronoi_volume_A3": 13.1, "from_the_nearest_Cu_site_A": 0.09, "Bader_charge_e": 1.56}, "emptiest_Cu_site_before_it_was_emptied": {"height_A": 0.54, "neighbours_A": {"Cu": [2.36, 2.45, 2.46, 2.46, 2.47, 2.47, 2.49, 2.49, 2.53, 2.53]}, "next_atom_beyond_those_A": 3.46, "Voronoi_volume_A3": 11.7}, "nearest_atom_to_that_site_now_A": 1.45, "Mg_to_that_A": 4.18, "host_atoms_well_off_their_sites": 1, "over_the_lowest_form_eV": {"r²SCAN": 0.99}}, {"form": "F", "Mg": {"height_A": 0.53, "neighbours_A": {"Cu": [2.43, 2.48, 2.52, 2.52, 2.53, 2.59, 2.59, 2.63, 2.71, 2.89]}, "next_atom_beyond_those_A": 3.34, "Voronoi_volume_A3": 13.5, "from_the_nearest_Cu_site_A": 0.14, "Bader_charge_e": 1.55}, "emptiest_Cu_site_before_it_was_emptied": {"height_A": 0.54, "neighbours_A": {"Cu": [2.36, 2.45, 2.46, 2.46, 2.47, 2.47, 2.49, 2.49, 2.53, 2.53]}, "next_atom_beyond_those_A": 3.46, "Voronoi_volume_A3": 11.7}, "nearest_atom_to_that_site_now_A": 1.6, "Mg_to_that_A": 2.4, "host_atoms_well_off_their_sites": 1, "over_the_lowest_form_eV": {"r²SCAN": 1.0}}, {"form": "G", "Mg": {"height_A": 0.48, "neighbours_A": {"Cu": [2.49, 2.5, 2.54, 2.54, 2.56, 2.61, 2.64, 2.73, 2.74, 2.93]}, "next_atom_beyond_those_A": 3.22, "Voronoi_volume_A3": 14.1, "from_the_nearest_Cu_site_A": 0.44, "Bader_charge_e": 1.56}, "emptiest_Cu_site_before_it_was_emptied": {"height_A": 1.05, "neighbours_A": {"Cu": [2.36, 2.46, 2.46, 2.5, 2.53, 2.53, 2.53, 2.53, 2.56, 2.56]}, "next_atom_beyond_those_A": 3.07, "Voronoi_volume_A3": 12.4}, "nearest_atom_to_that_site_now_A": 1.87, "Mg_to_that_A": 2.05, "host_atoms_well_off_their_sites": 2, "over_the_lowest_form_eV": {"r²SCAN": 1.09}}], "lowest_form_over_the_lowest_state_of_Mg_here_eV": {"r²SCAN": 0.05, "PBEsol": 0.04, "RPBE": 0.02}, "main_hops": [{"hop": 1, "between_forms": ["C", "C"], "atoms_that_move_A": [["Mg", 1.75]], "Mg_at_the_top": {"height_A": 0.69, "neighbours_A": {"Cu": [2.43, 2.52, 2.55, 2.55, 2.59, 2.92, 3.01, 3.01, 3.03, 3.03, 3.07, 3.07]}, "next_atom_beyond_those_A": 3.49, "Voronoi_volume_A3": 16.0, "Bader_charge_e": 1.58}, "top_over_its_two_ends_eV": {"r²SCAN": [0.07, 0.07]}, "top_over_the_lowest_form_eV": {"r²SCAN": 0.63}}, {"hop": 2, "between_forms": ["C", "A"], "atoms_that_move_A": [["Cu", 2.3], ["Cu", 2.28], ["Cu", 2.17], ["Mg", 0.87]], "Mg_at_the_top": {"height_A": 0.73, "neighbours_A": {"Cu": [2.42, 2.48, 2.58, 2.66, 2.67, 2.79, 2.86, 2.87, 2.89, 2.91, 2.92, 3.04]}, "next_atom_beyond_those_A": 3.31, "Voronoi_volume_A3": 15.1, "Bader_charge_e": 1.59}, "top_over_its_two_ends_eV": {"r²SCAN": [0.09, 0.66]}, "top_over_the_lowest_form_eV": {"r²SCAN": 0.66}}, {"hop": 3, "between_forms": ["A", "B"], "atoms_that_move_A": [["Cu", 2.37], ["Cu", 2.16], ["Cu", 1.62], ["Mg", 0.95]], "Mg_at_the_top": {"height_A": 0.38, "neighbours_A": {"Cu": [2.61, 2.62, 2.62, 2.64, 2.68, 2.71, 2.71, 2.87, 2.88, 2.89, 2.97, 3.06, 3.09, 3.14, 3.18]}, "next_atom_beyond_those_A": 3.32, "Voronoi_volume_A3": 14.7, "Bader_charge_e": 1.6}, "top_over_its_two_ends_eV": {"r²SCAN": [0.69, 0.34]}, "top_over_the_lowest_form_eV": {"r²SCAN": 0.69}}, {"hop": 4, "between_forms": ["D", "B"], "atoms_that_move_A": [["Cu", 2.23], ["Cu", 1.91], ["Cu", 1.47]], "Cu_at_the_top": {"height_A": 0.48, "neighbours_A": {"Cu": [2.35, 2.38, 2.43, 2.45, 2.49, 2.63, 2.68]}, "next_atom_beyond_those_A": 2.96, "Voronoi_volume_A3": 13.6, "Bader_charge_e": 0.06}, "top_over_its_two_ends_eV": {"r²SCAN": [0.02, 0.35]}, "top_over_the_lowest_form_eV": {"r²SCAN": 0.7}}, {"hop": 5, "between_forms": ["B", "G"], "atoms_that_move_A": [["Mg", 1.53], ["Cu", 1.48], ["Cu", 1.02], ["Cu", 0.93]], "Mg_at_the_top": {"height_A": 0.44, "neighbours_A": {"Cu": [2.47, 2.49, 2.5, 2.55, 2.59, 2.59, 2.64, 2.7, 2.74]}, "next_atom_beyond_those_A": 3.15, "Voronoi_volume_A3": 14.0, "Bader_charge_e": 1.56}, "top_over_its_two_ends_eV": {"r²SCAN": [0.76, 0.02]}, "top_over_the_lowest_form_eV": {"r²SCAN": 1.11}}, {"hop": 6, "between_forms": ["G", "F"], "atoms_that_move_A": [["Cu", 1.95]], "Cu_at_the_top": {"height_A": 0.29, "neighbours_A": {"Cu": [2.34, 2.35, 2.52, 2.61, 2.63, 2.75, 2.81, 2.82], "Mg": [2.55]}, "next_atom_beyond_those_A": 3.1, "Voronoi_volume_A3": 14.1, "Bader_charge_e": -0.1}, "top_over_its_two_ends_eV": {"r²SCAN": [0.13, 0.22]}, "top_over_the_lowest_form_eV": {"r²SCAN": 1.22}}, {"hop": 7, "between_forms": ["E", "F"], "atoms_that_move_A": [["Cu", 2.19], ["Cu", 1.69], ["Cu", 0.93]], "Cu_at_the_top": {"height_A": 0.39, "neighbours_A": {"Cu": [2.34, 2.42, 2.44, 2.5, 2.54, 2.55, 2.7, 2.81, 2.9]}, "next_atom_beyond_those_A": 3.0, "Voronoi_volume_A3": 13.7, "Bader_charge_e": 0.0}, "top_over_its_two_ends_eV": {"r²SCAN": [0.31, 0.31]}, "top_over_the_lowest_form_eV": {"r²SCAN": 1.31}}], "lowest_route_along_[1-10]": {"hops_in_a_repeat": 7, "repeat_A": {"[1-10]": 2.53, "[11-4]": 0.0}, "highest_hop": 4, "migration_barrier_eV": {"r²SCAN": 0.7, "PBEsol": 0.73, "RPBE": 0.59}}, "lowest_route_along_[11-4]": {"hops_in_a_repeat": 16, "repeat_A": {"[1-10]": 2.53, "[11-4]": 7.59}, "highest_hop": 7, "migration_barrier_eV": {"r²SCAN": 1.31, "PBEsol": 1.34, "RPBE": 1.11}}}, {"defect": "Mg as an interstitial, or on a site beside an interstitial Cu atom", "searched": {"PET-MAD": {"starts": 155, "forms": 56, "paths": 699}, "r²SCAN": {"forms": 19, "paths": 13, "further_tops_looked_at": 9}}, "forms": [{"form": "A", "Mg": {"height_A": 0.56, "neighbours_A": {"Cu": [2.45, 2.52, 2.55, 2.62, 2.62, 2.66, 2.69, 2.72, 2.85, 2.92, 3.04, 3.05]}, "next_atom_beyond_those_A": 3.12, "Voronoi_volume_A3": 14.1, "from_the_nearest_Cu_site_A": 0.5, "Bader_charge_e": 1.59}, "Cu_atom_farthest_off_a_site": {"height_A": 0.42, "neighbours_A": {"Cu": [2.25, 2.27, 2.28, 2.3, 2.32, 2.35, 2.46, 2.46, 2.61, 2.79]}, "next_atom_beyond_those_A": 3.27, "Voronoi_volume_A3": 10.4, "from_the_nearest_Cu_site_A": 1.72}, "Mg_to_that_A": 4.16, "host_atoms_well_off_their_sites": 1, "over_the_lowest_form_eV": {"r²SCAN": 0.0}}, {"form": "B", "Mg": {"height_A": 0.7, "neighbours_A": {"Cu": [2.41, 2.52, 2.53, 2.57, 2.59, 2.72, 2.76, 2.77, 2.81, 2.83, 2.85]}, "next_atom_beyond_those_A": 3.15, "Voronoi_volume_A3": 13.9, "from_the_nearest_Cu_site_A": 0.35, "Bader_charge_e": 1.59}, "Cu_atom_farthest_off_a_site": {"height_A": 0.48, "neighbours_A": {"Cu": [2.22, 2.23, 2.29, 2.32, 2.33, 2.34, 2.4, 2.43]}, "next_atom_beyond_those_A": 2.87, "Voronoi_volume_A3": 10.6, "from_the_nearest_Cu_site_A": 1.83}, "Mg_to_that_A": 3.76, "host_atoms_well_off_their_sites": 1, "over_the_lowest_form_eV": {"r²SCAN": 0.13}}, {"form": "C", "Mg": {"height_A": 0.71, "neighbours_A": {"Cu": [2.49, 2.5, 2.56, 2.6, 2.61, 2.69, 2.73, 2.75, 2.86, 2.89, 2.91, 2.99, 3.03]}, "next_atom_beyond_those_A": 3.21, "Voronoi_volume_A3": 13.8, "from_the_nearest_Cu_site_A": 0.75, "Bader_charge_e": 1.59}, "Cu_atom_farthest_off_a_site": {"height_A": 0.1, "neighbours_A": {"Cu": [2.29, 2.36, 2.42, 2.43, 2.43, 2.45, 2.53, 2.54, 2.56, 2.67]}, "next_atom_beyond_those_A": 3.1, "Voronoi_volume_A3": 11.5, "from_the_nearest_Cu_site_A": 1.38}, "Mg_to_that_A": 5.12, "host_atoms_well_off_their_sites": 6, "over_the_lowest_form_eV": {"r²SCAN": 0.29}}, {"form": "D", "Mg": {"height_A": 0.52, "neighbours_A": {"Cu": [2.51, 2.54, 2.54, 2.55, 2.57, 2.58, 2.59, 2.6, 2.63, 2.65, 2.65]}, "next_atom_beyond_those_A": 3.35, "Voronoi_volume_A3": 13.0, "from_the_nearest_Cu_site_A": 0.06, "Bader_charge_e": 1.57}, "Cu_atom_farthest_off_a_site": {"height_A": 0.47, "neighbours_A": {"Cu": [2.22, 2.26, 2.26, 2.32, 2.34, 2.39, 2.45, 2.73, 2.89], "Mg": [2.54]}, "next_atom_beyond_those_A": 3.23, "Voronoi_volume_A3": 10.7, "from_the_nearest_Cu_site_A": 1.76}, "Mg_to_that_A": 2.54, "host_atoms_well_off_their_sites": 1, "over_the_lowest_form_eV": {"r²SCAN": 0.46}}, {"form": "E", "Mg": {"height_A": 1.29, "neighbours_A": {"Cu": [2.48, 2.51, 2.51, 2.51, 2.57, 2.57, 2.64, 2.66, 2.66, 2.91, 2.91]}, "next_atom_beyond_those_A": 3.37, "Voronoi_volume_A3": 13.4, "from_the_nearest_Cu_site_A": 1.4, "Bader_charge_e": 1.57}, "host_atoms_well_off_their_sites": 3, "over_the_lowest_form_eV": {"r²SCAN": 0.55}}], "lowest_form_over_the_lowest_state_of_Mg_here_eV": {"r²SCAN": 0.86, "PBEsol": 0.86, "RPBE": 0.75}, "main_hops": [{"hop": 1, "between_forms": ["E", "C"], "atoms_that_move_A": [["Cu", 1.47], ["Cu", 1.47], ["Cu", 1.23], ["Cu", 1.13], ["Mg", 1.03], ["Cu", 0.94], ["Cu", 0.82]], "Mg_at_the_top": {"height_A": 1.17, "neighbours_A": {"Cu": [2.49, 2.49, 2.52, 2.56, 2.57, 2.6, 2.61, 2.72, 2.74, 2.86]}, "next_atom_beyond_those_A": 3.15, "Voronoi_volume_A3": 13.8, "Bader_charge_e": 1.57}, "top_over_its_two_ends_eV": {"r²SCAN": [0.04, 0.29]}, "top_over_the_lowest_form_eV": {"r²SCAN": 0.59}}, {"hop": 2, "between_forms": ["one that isn't listed", "one that isn't listed"], "atoms_that_move_A": [["Cu", 1.36], ["Cu", 1.33], ["Cu", 1.19], ["Cu", 0.93]], "Cu_at_the_top": {"height_A": 0.02, "neighbours_A": {"Cu": [2.3, 2.31, 2.34, 2.37, 2.48, 2.55, 2.56]}, "next_atom_beyond_those_A": 2.84, "Voronoi_volume_A3": 12.5, "Bader_charge_e": 0.02}, "top_over_the_lowest_form_eV": {"r²SCAN": 0.8}}, {"hop": 3, "between_forms": ["one that isn't listed", "D"], "atoms_that_move_A": [["Cu", 2.05]], "Cu_at_the_top": {"height_A": 0.61, "neighbours_A": {"Cu": [2.18, 2.21, 2.31, 2.31, 2.34, 2.49, 2.49]}, "next_atom_beyond_those_A": 2.96, "Voronoi_volume_A3": 11.4, "Bader_charge_e": -0.1}, "top_over_the_lowest_form_eV": {"r²SCAN": 0.83}}, {"hop": 4, "between_forms": ["one that isn't listed", "one that isn't listed"], "atoms_that_move_A": [["Cu", 2.11], ["Cu", 2.03], ["Cu", 1.78], ["Mg", 0.96]], "Mg_at_the_top": {"height_A": 0.18, "neighbours_A": {"Cu": [2.6, 2.65, 2.68, 2.69, 2.7, 2.76, 2.76, 2.78, 2.81, 2.82, 2.83, 3.04, 3.09]}, "next_atom_beyond_those_A": 3.37, "Voronoi_volume_A3": 15.0, "Bader_charge_e": 1.59}, "top_over_the_lowest_form_eV": {"r²SCAN": 0.86}}, {"hop": 5, "between_forms": ["D", "B"], "atoms_that_move_A": [["Cu", 2.5], ["Cu", 2.42], ["Mg", 2.41], ["Cu", 1.89]], "Mg_at_the_top": {"height_A": 0.3, "neighbours_A": {"Cu": [2.4, 2.43, 2.62, 2.62, 2.64, 2.66, 2.7, 2.74, 2.91, 2.96]}, "next_atom_beyond_those_A": 3.19, "Voronoi_volume_A3": 14.2, "Bader_charge_e": 1.57}, "top": "A saddle that converged only to 0.17 eV/Å.", "top_over_its_two_ends_eV": {"r²SCAN": [0.41, 0.73]}, "top_over_the_lowest_form_eV": {"r²SCAN": 0.87}}], "lowest_route_along_[1-10]": {"hops_in_a_repeat": 8, "repeat_A": {"[1-10]": 2.53, "[11-4]": 0.0}, "highest_hop": 1, "migration_barrier_eV": {"r²SCAN": 0.59, "PBEsol": 0.59, "RPBE": 0.5}}, "lowest_route_along_[11-4]": {"highest_hop": 5, "migration_barrier_eV": {"r²SCAN": 0.87, "PBEsol": 0.86, "RPBE": 0.75}}}], "result": {"in the perfect crystal": {"carried_in_r²SCAN_by": "Mg in place of Cu, with one Cu vacancy", "activation_energy_eV": {"r²SCAN": 1.79, "PBEsol": 1.88, "RPBE": 1.54}}, "along [1-10]": {"carried_in_r²SCAN_by": "Mg in place of Cu, with one Cu vacancy", "activation_energy_eV": {"r²SCAN": 0.74, "PBEsol": 0.77, "RPBE": 0.61}}, "along [11-4]": {"carried_in_r²SCAN_by": "Mg in place of Cu, with one Cu vacancy", "activation_energy_eV": {"r²SCAN": 1.35, "PBEsol": 1.37, "RPBE": 1.14}}, "segregation_energy_eV_negative_if_bound": {"r²SCAN": -0.32, "PBEsol": -0.36, "RPBE": -0.27}, "easiest_top_over_the_lowest_state_in_the_perfect_crystal_eV": {"r²SCAN": 0.42, "PBEsol": 0.41, "RPBE": 0.34}, "easiest_direction_less_the_perfect_crystal_eV": {"r²SCAN": -1.05, "PBEsol": -1.11, "RPBE": -0.93}, "agreement": "The methods agree on the sign. In r²SCAN, PBEsol and RPBE the activation energy is lower along the boundary. They span 0.18 eV, or 16% of the largest.", "with_the_segregation_energy_counted": {"about": "That difference plus the segregation energy is the change in the activation energy of the flux of Mg, while it's dilute and in equilibrium with the perfect crystal. A strongly bound one soon fills its sites, and then gains less.", "easiest_direction_less_the_perfect_crystal_eV": {"r²SCAN": -1.37, "PBEsol": -1.47, "RPBE": -1.2}, "agreement": "The methods agree on the sign. In r²SCAN, PBEsol and RPBE that flux has a lower activation energy along the boundary. They span 0.27 eV, or 18% of the largest."}, "log10_rates": {"about": "The common logarithm of (kT/h) exp(−E/kT), per second, with that activation energy as E. The prefactor is assumed, and entropies and correlation are left out, so it may be off by a few powers of ten.", "at_100_C": {"easiest direction": {"r²SCAN": 2.9, "PBEsol": 2.5, "RPBE": 4.7, "spread": 2.2}, "perfect crystal": {"r²SCAN": -11.3, "PBEsol": -12.5, "RPBE": -7.9, "spread": 4.6}}, "at_400_C": {"easiest direction": {"r²SCAN": 7.6, "PBEsol": 7.4, "RPBE": 8.6, "spread": 1.2}, "perfect crystal": {"r²SCAN": -0.3, "PBEsol": -0.9, "RPBE": 1.6, "spread": 2.5}}}}, "structures": {"of": "Mg in place of Cu, with one Cu vacancy, at the boundary, relaxed in r²SCAN", "cell_A": [[5.0567, 7.5851, 0.0], [-5.0567, 7.5851, 0.0], [0.0, 0.0, 24.3459]], "boundary_at_z_A": 12.17, "symbols": "Cu Cu Cu Cu Cu Cu Cu Cu Cu Cu Cu Cu Cu Cu Cu Cu Cu Cu Cu Cu Cu Cu Cu Cu Cu Cu Cu Cu Cu Cu Cu Cu Cu Cu Cu Cu Cu Cu Cu Cu Cu Cu Cu Cu Cu Cu Cu Cu Cu Cu Cu Cu Cu Cu Cu Cu Cu Cu Cu Cu Cu Cu Cu Cu Cu Cu Cu Cu Cu Cu Cu Cu Cu Cu Cu Cu Cu Cu Cu Cu Cu Cu Cu Cu Cu Cu Cu Cu Cu Cu Cu Cu Cu Cu Cu Cu Cu Cu Cu Cu Cu Cu Cu Cu Cu Cu Cu Cu Cu Cu Cu Cu Cu Cu Cu Cu Cu Cu Cu Cu Cu Cu Cu Cu Cu Cu Cu Cu Cu Cu Cu Cu Cu Cu Cu Cu Cu Cu Cu Cu Cu Cu Cu Cu Cu Cu Cu Cu Cu Cu Cu Cu Cu Cu Cu Cu Cu Cu Mg", "lowest_form_A": [[-2.53, 8.45, 0.55], [-1.26, 10.5, 1.05], [-2.53, 12.67, 1.56], [-1.26, 8.88, 22.79], [-2.53, 14.29, 23.3], [-1.26, 12.24, 23.8], [0.0, 0.87, 0.55], [1.26, 2.92, 1.05], [0.0, 5.09, 1.56], [1.26, 1.3, 22.79], [0.0, 6.71, 23.3], [1.26, 4.66, 23.8], [0.0, 8.45, 0.55], [1.26, 10.5, 1.05], [0.0, 12.67, 1.56], [1.26, 8.88, 22.79], [0.0, 14.29, 23.3], [1.26, 12.24, 23.8], [2.53, 8.45, 0.55], [3.79, 10.5, 1.05], [2.53, 12.67, 1.56], [3.79, 8.88, 22.79], [2.53, 14.29, 23.3], [3.79, 12.24, 23.8], [-1.26, 14.73, 2.22], [-2.52, 9.27, 2.86], [-1.26, 11.41, 3.39], [-2.53, 13.5, 4.0], [-1.26, 8.02, 4.64], [-2.52, 10.15, 5.21], [-1.26, 12.25, 5.78], [-2.52, 14.36, 6.4], [-1.26, 8.89, 7.03], [-2.52, 11.0, 7.58], [-1.26, 13.11, 8.17], [-2.53, 15.21, 8.79], [-1.25, 9.79, 9.44], [-2.52, 11.87, 9.94], [-1.25, 13.95, 10.56], [-2.48, 8.56, 11.24], [-2.5, 14.22, 12.7], [-1.26, 11.29, 15.44], [-2.55, 9.95, 13.69], [-1.25, 7.97, 14.39], [-2.5, 13.42, 15.01], [-2.52, 9.21, 16.15], [-1.26, 14.71, 16.78], [-2.52, 12.58, 17.34], [-1.26, 10.49, 17.91], [-2.53, 8.41, 18.57], [-1.26, 13.88, 19.14], [-2.52, 11.76, 19.71], [-1.26, 9.68, 20.35], [-2.53, 7.59, 20.96], [-1.26, 13.04, 21.48], [-2.53, 10.93, 22.12], [1.26, 7.15, 2.22], [0.0, 1.69, 2.86], [1.27, 3.83, 3.39], [0.0, 5.92, 4.0], [1.27, 0.43, 4.62], [0.0, 2.57, 5.2], [1.27, 4.68, 5.79], [0.0, 6.78, 6.42], [1.27, 1.3, 6.99], [0.0, 3.42, 7.57], [1.26, 5.53, 8.18], [0.0, 7.64, 8.84], [1.28, 2.15, 9.34], [0.0, 4.29, 9.96], [1.27, 6.34, 10.61], [0.03, 0.91, 11.19], [1.29, 2.99, 11.62], [0.02, 6.69, 12.71], [1.26, 4.63, 13.28], [0.0, 2.44, 13.71], [1.25, 0.36, 14.39], [0.01, 5.87, 15.05], [1.28, 3.71, 15.56], [0.0, 1.64, 16.15], [1.28, 7.13, 16.79], [0.01, 5.01, 17.37], [1.27, 2.9, 17.94], [0.0, 0.82, 18.57], [1.27, 6.3, 19.15], [0.0, 4.18, 19.73], [1.26, 2.09, 20.35], [0.0, -0.0, 20.96], [1.27, 5.45, 21.48], [0.0, 3.34, 22.13], [1.27, 14.73, 2.22], [0.0, 9.27, 2.86], [1.26, 11.41, 3.39], [0.0, 13.5, 4.0], [1.27, 8.02, 4.62], [0.0, 10.15, 5.21], [1.27, 12.26, 5.79], [0.01, 14.36, 6.4], [1.27, 8.88, 6.99], [0.0, 11.0, 7.58], [1.28, 13.12, 8.18], [0.02, 15.21, 8.79], [1.27, 9.74, 9.34], [0.02, 11.87, 9.94], [1.28, 13.93, 10.61], [-0.02, 8.56, 11.24], [1.27, 10.57, 11.62], [-0.01, 14.22, 12.7], [1.29, 12.21, 13.28], [0.04, 9.95, 13.69], [1.3, 7.95, 14.39], [-0.02, 13.42, 15.0], [1.26, 11.3, 15.56], [0.01, 9.21, 16.15], [1.26, 14.72, 16.79], [-0.0, 12.58, 17.34], [1.27, 10.48, 17.94], [0.0, 8.41, 18.57], [1.26, 13.88, 19.15], [0.0, 11.76, 19.71], [1.27, 9.67, 20.35], [0.0, 7.59, 20.96], [1.26, 13.04, 21.48], [0.0, 10.93, 22.12], [3.79, 14.74, 2.23], [2.53, 9.28, 2.86], [3.79, 11.41, 3.39], [2.53, 13.51, 4.0], [3.8, 8.02, 4.62], [2.53, 10.15, 5.2], [3.8, 12.26, 5.79], [2.54, 14.37, 6.42], [3.8, 8.88, 6.99], [2.54, 11.01, 7.57], [3.8, 13.12, 8.2], [2.54, 15.23, 8.84], [3.8, 9.72, 9.34], [2.55, 11.87, 9.95], [3.81, 13.95, 10.62], [2.53, 8.49, 11.19], [3.81, 10.55, 11.62], [2.53, 14.27, 12.71], [3.8, 12.23, 13.25], [2.55, 10.02, 13.7], [3.8, 7.97, 14.37], [2.53, 13.45, 15.05], [3.8, 11.31, 15.56], [2.54, 9.22, 16.15], [3.8, 14.72, 16.8], [2.53, 12.59, 17.37], [3.8, 10.49, 17.94], [2.54, 8.4, 18.57], [3.8, 13.89, 19.16], [2.53, 11.76, 19.72], [3.79, 9.67, 20.36], [2.53, 7.58, 20.96], [3.79, 13.04, 21.48], [2.53, 10.93, 22.13], [-1.25, 11.8, 12.34]], "top_of_the_easiest_route_A": [[-2.53, 8.45, 0.55], [-1.26, 10.5, 1.05], [-2.53, 12.67, 1.56], [-1.26, 8.88, 22.79], [-2.53, 14.29, 23.3], [-1.26, 12.24, 23.8], [0.0, 0.87, 0.55], [1.26, 2.92, 1.05], [0.0, 5.09, 1.56], [1.26, 1.3, 22.79], [0.0, 6.71, 23.3], [1.26, 4.66, 23.8], [0.0, 8.45, 0.55], [1.26, 10.5, 1.05], [0.0, 12.67, 1.56], [1.26, 8.88, 22.79], [0.0, 14.29, 23.3], [1.26, 12.24, 23.8], [2.53, 8.45, 0.55], [3.79, 10.5, 1.05], [2.53, 12.67, 1.56], [3.79, 8.88, 22.79], [2.53, 14.29, 23.3], [3.79, 12.24, 23.8], [-1.25, 14.73, 2.22], [-2.5, 9.27, 2.87], [-1.23, 11.41, 3.39], [-2.49, 13.5, 4.0], [-1.22, 8.02, 4.64], [-2.47, 10.15, 5.21], [-1.2, 12.25, 5.78], [-2.46, 14.35, 6.43], [-1.18, 8.88, 7.04], [-2.43, 11.0, 7.59], [-1.17, 13.1, 8.17], [-2.45, 15.2, 8.87], [-1.12, 9.76, 9.45], [-2.4, 11.88, 9.97], [-1.13, 13.95, 10.53], [-1.1, 10.96, 11.83], [-2.32, 15.71, 11.97], [-1.98, 13.14, 12.66], [-2.55, 10.16, 13.77], [-1.36, 7.95, 14.36], [-2.61, 13.41, 15.01], [-1.28, 11.33, 15.5], [-2.57, 9.24, 16.15], [-1.32, 14.7, 16.77], [-2.57, 12.58, 17.35], [-1.3, 10.49, 17.92], [-2.57, 8.41, 18.57], [-1.29, 13.88, 19.14], [-2.55, 11.76, 19.72], [-1.29, 9.67, 20.34], [-2.55, 7.59, 20.96], [-1.28, 13.04, 21.48], [-2.54, 10.93, 22.12], [1.28, 7.15, 2.23], [0.02, 1.69, 2.86], [1.29, 3.82, 3.4], [0.04, 5.92, 4.0], [1.31, 0.44, 4.62], [0.05, 2.56, 5.2], [1.33, 4.67, 5.8], [0.07, 6.77, 6.42], [1.34, 1.3, 6.98], [0.08, 3.42, 7.56], [1.35, 5.52, 8.22], [0.1, 7.61, 8.85], [1.39, 2.17, 9.34], [0.08, 4.27, 9.94], [1.4, 6.27, 10.76], [0.1, 0.94, 11.06], [1.33, 3.09, 11.64], [-0.12, 6.65, 12.71], [1.02, 4.62, 13.34], [-0.03, 2.38, 13.71], [1.25, 0.4, 14.38], [-0.12, 5.87, 15.06], [1.2, 3.72, 15.6], [-0.06, 1.61, 16.14], [1.21, 7.12, 16.77], [-0.05, 5.01, 17.39], [1.22, 2.9, 17.95], [-0.04, 0.81, 18.56], [1.23, 6.3, 19.15], [-0.03, 4.17, 19.73], [1.24, 2.09, 20.36], [-0.02, -0.0, 20.96], [1.25, 5.46, 21.48], [-0.01, 3.34, 22.13], [1.28, 14.74, 2.22], [0.02, 9.27, 2.87], [1.29, 11.41, 3.39], [0.04, 13.5, 3.99], [1.31, 8.01, 4.64], [0.05, 10.14, 5.21], [1.32, 12.26, 5.78], [0.07, 14.35, 6.38], [1.34, 8.87, 7.01], [0.08, 11.0, 7.58], [1.36, 13.11, 8.17], [0.1, 15.22, 8.74], [1.39, 9.73, 9.33], [0.14, 11.86, 9.96], [1.36, 13.95, 10.55], [0.31, 8.47, 11.2], [1.43, 10.5, 11.62], [0.04, 14.39, 12.65], [0.91, 12.15, 13.21], [-0.02, 9.89, 13.68], [1.25, 7.88, 14.3], [-0.1, 13.46, 14.98], [1.21, 11.29, 15.53], [-0.04, 9.2, 16.11], [1.21, 14.72, 16.78], [-0.04, 12.6, 17.33], [1.23, 10.48, 17.92], [-0.04, 8.4, 18.55], [1.23, 13.88, 19.14], [-0.02, 11.76, 19.7], [1.24, 9.67, 20.34], [-0.02, 7.59, 20.96], [1.25, 13.04, 21.48], [-0.01, 10.93, 22.12], [3.81, 14.74, 2.23], [2.55, 9.27, 2.86], [3.82, 11.41, 3.39], [2.56, 13.51, 3.99], [3.83, 8.01, 4.62], [2.58, 10.14, 5.2], [3.85, 12.26, 5.78], [2.6, 14.36, 6.4], [3.86, 8.87, 6.98], [2.61, 11.0, 7.56], [3.88, 13.11, 8.18], [2.63, 15.23, 8.82], [3.88, 9.72, 9.31], [2.64, 11.86, 9.96], [3.89, 13.92, 10.58], [3.86, 10.46, 11.6], [2.44, 14.02, 12.72], [3.64, 12.1, 13.28], [2.48, 9.99, 13.76], [3.72, 7.91, 14.33], [2.42, 13.4, 15.04], [3.74, 11.29, 15.59], [2.47, 9.19, 16.14], [3.72, 14.72, 16.79], [2.48, 12.59, 17.37], [3.75, 10.47, 17.95], [2.49, 8.39, 18.56], [3.76, 13.89, 19.16], [2.5, 11.76, 19.72], [3.77, 9.67, 20.35], [2.51, 7.58, 20.96], [3.78, 13.04, 21.49], [2.52, 10.93, 22.12], [-2.28, 8.59, 11.58]]}, "notes_on_the_results": {"doubts": ["For Mg as an interstitial, or on a site beside an interstitial Cu atom, at the boundary: its highest hop along [1-10] moves 7 atoms at once, by 8.1 Å in all, in a cell only 9.1 Å wide, so its barrier may depend on that width.", "For Mg as an interstitial, or on a site beside an interstitial Cu atom, at the boundary: its highest hop along [11-4] moves 4 atoms at once, by 9.2 Å in all, in a cell only 9.1 Å wide, so its barrier may depend on that width."]}, "run_times": ["search for forms and paths on the learned potential PET-MAD, 24 runs (107 to 161 atoms): 1 to 4,138 s each on 8 vCPUs (AMD EPYC, AMD EPYC 9755, Intel Xeon).", "search for forms and paths on the learned potential PET-MAD, 3 runs (159 to 161 atoms): 29 to 3,930 s each on 16 vCPUs (AMD EPYC, AMD EPYC 9755, Intel Xeon).", "force constants on the learned potential PET-MAD, from which DFT's optimiser starts, 17 runs (159 to 161 atoms): 45 to 337 s each on 8 vCPUs (AMD EPYC, AMD EPYC 9755, Intel Xeon).", "r²SCAN relaxations of forms, paths and saddles in the DFT code, 21 runs (159 to 161 atoms): 12 to 209 s each on one H100.", "r²SCAN single point, with a search for lower electronic states, in the DFT code, 30 runs (107 to 161 atoms): 37 to 61 s each on one H100.", "PBEsol stresses of the perfect crystal, for its lattice, in the DFT code (1 atoms): 4 s on 16 vCPUs (AMD EPYC).", "PBEsol single point, with a search for lower electronic states, in the DFT code, 9 runs (159 to 161 atoms): 26 to 37 s each on one H100.", "RPBE stresses of the perfect crystal, for its lattice, in the DFT code (1 atoms): 5 s on 16 vCPUs (AMD EPYC).", "RPBE single point, with a search for lower electronic states, in the DFT code, 9 runs (159 to 161 atoms): 27 to 39 s each on one H100.", "r²SCAN single point, with a search for lower electronic states, in the DFT code, 2 runs (108 to 160 atoms): 371 to 700 s each on 16 vCPUs (AMD EPYC).", "PBEsol single point, with a search for lower electronic states, in the DFT code (160 atoms): 460 s on 16 vCPUs (AMD EPYC).", "RPBE single point, with a search for lower electronic states, in the DFT code (160 atoms): 468 s on 16 vCPUs (AMD EPYC).", "r²SCAN relaxations of forms, paths and saddles in the DFT code, 5 runs (107 to 108 atoms): 139 to 314 s each on 8 vCPUs (AMD EPYC, AMD EPYC 9755, Intel Xeon).", "PBEsol single point, with a search for lower electronic states, in the DFT code, 4 runs (107 to 108 atoms): 311 to 747 s each on 8 vCPUs (AMD EPYC, AMD EPYC 9755).", "RPBE single point, with a search for lower electronic states, in the DFT code, 4 runs (107 to 108 atoms): 339 to 674 s each on 8 vCPUs (AMD EPYC, AMD EPYC 9755)."]}